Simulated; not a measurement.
{"material": "I4₁/amd BaCu₂O₂(101) on Fm-3m MgO(100)", "family": "junctions of semiconductors and insulators", "design": {"substrate": "MgO", "film": "BaCu2O2", "fit": 1}, "method": "One abrupt interface between two stoichiometric slabs in vacuum, at 0 K, with the film strained to the substrate. Indices are on the axes of each space group's standard setting. Each crystal was relaxed beforehand in r²SCAN+rVV10 in VASP. The learned potential PET-MAD ranked its faces and endings, and with D3 chose the arrangement, and but for magnetic metals and some other magnets set the film's thinning and inner displacements and each slab's far face, which DFT holds as they are. r²SCAN+rVV10 in our DFT code (PAW, 480 eV, dipole correction) relaxed up to 6 Å on each side of the interface, and the same atoms of each slab alone, for up to three pairs of endings. The values are those of the pair with the highest work of separation less the cost of its two cuts, which is the potential's less what the bare slabs gain in DFT. Band edges are those of the unstrained bulk crystals in HSE06, plus any spin–orbit shift from r²SCAN in VASP, lined up by the atoms' potentials in each slab's middle, and followed to the interface along any field there.", "check_against_measurements": {"summary": "The valence offsets were compared with published measurements on 103 pairs, whatever face was measured, and the conduction offsets on 40, many of them derived from measured gaps. They were 0.91 and 0.93 eV off (root mean square). Half of the valence offsets were within 0.38 eV, but 19 missed by over 1 eV, and the worst by 3.9 eV. Sorted afterwards, those with a face that is said to be made neutral by a partly filled plane, or with a warning of a field, did no better than predicting no change, and those with a gap of over 6 eV were about 1.2 eV off. The work and the dipole are unchecked. About a fifth of the library was added after this comparison: most of its magnets, ordered alloys and semimetals, every crystal of over 24 atoms, and those with Pr, Nd or a noble gas.", "properties": {"valence offset": {"bar": "missed, with a mean error in a change of 0.92 eV, against a bar of 0.35 and 1.76 for predicting no change", "least_change_taken_as_resolved": "0.95 eV"}, "conduction offset": {"bar": "missed, with a mean error in a change of 0.70 eV, against a bar of 0.35 and 1.42 for predicting no change", "least_change_taken_as_resolved": "0.95 eV"}}}, "known_limit": "Our DFT code often warns that a k-mesh, which is shifted off Γ, lacks the crystal's symmetry. For 107 bulk crystals with that warning, the HSE06 gaps were within 0.1 eV of VASP's. Its effect on the slabs is untested.", "warnings": ["Nothing tests how far the two crystals would react in time, or whether this interface could be grown. Other faces, endings or oxygen contents can give very different values."], "caution": "Some of these results are doubtful; see the notes after them.", "substrate": {"formula": "MgO", "space_group": "Fm-3m", "lattice_lengths_A": [4.185, 4.185, 4.185], "face": "(100)", "cells_in_the_ending": 1, "outer_planes_before_relaxing": "MgO, MgO at 2.1 Å", "on_the_relaxed_bare_face": "each element's outermost atom lies at a depth of 0.0 Å for O and 0.0 Å for Mg", "hse06_gap_eV": 6.69, "r2scan_rvv10_gap_without_spin_orbit_coupling_eV": 5.78, "spin_orbit_coupling_included": false, "bare_ionisation_energy_eV": 6.3, "bare_electron_affinity_eV": -0.39}, "film": {"formula": "BaCu2O2", "space_group": "I4_1/amd", "lattice_lengths_A": [5.693, 5.693, 10.027], "face": "(101)", "cells_in_the_ending": 2, "outer_planes_before_relaxing": "Cu, Ba₂O₂ at 0.6 Å, O₂ at 1.9 Å, Cu₆ at 2.5 Å", "on_the_relaxed_bare_face": "each element's outermost atom lies at a depth of 0.0 Å for Ba, 0.1 Å for O and 0.6 Å for Cu", "note": "The lattice lengths are the unstrained crystal's, and the bare levels the strained film's.", "hse06_gap_eV": 2.58, "r2scan_rvv10_gap_without_spin_orbit_coupling_eV": 1.58, "spin_orbit_coupling_included": true, "bare_ionisation_energy_eV": 3.44, "bare_electron_affinity_eV": 0.86}, "fit": "2 cells of BaCu₂O₂(101) on 8 of MgO(100), with [1-1-1] along [01-3], in 70.0 Å² and 224 atoms; the film is strained by +4.0% and +2.6% in the plane and −2.9% along its normal", "values": {"valence_offset_eV": 1.47, "conduction_offset_eV": -2.63, "work_of_separation_J_per_m2": 0.59, "shortest_distance_across_A": 2.07, "interface_dipole_eV": -1.38, "alignment": "straddling (type I), with the lower conduction edge in BaCu₂O₂ and the higher valence edge in BaCu₂O₂"}, "standard_errors": {}, "definitions": {"valence_offset_eV": "The film's valence edge less the substrate's.", "conduction_offset_eV": "The film's conduction edge less the substrate's.", "work_of_separation_J_per_m2": "The energy to part the interface into two relaxed slabs, with the film still strained.", "shortest_distance_across_A": "The shortest distance between an atom of the substrate and one of the film.", "interface_dipole_eV": "How far joining raises the film's levels against the substrate's, from where a common vacuum level puts them."}, "search": ["the learned potential PET-MAD, with D3's dispersion, relaxed 32 placings, and has a work of separation of 0.69 J/m² for this one", "MgO ends, before relaxing and in one cell of its face, in MgO, MgO at 2.1 Å", "BaCu₂O₂(101) is made neutral by a partly filled outer plane, and ends, before relaxing and in 2 cells of its face, in Cu, Ba₂O₂ at 0.6 Å, O₂ at 1.9 Å, Cu₆ at 2.5 Å"], "other_endings": [], "bonding": "shortest distance across 2.07 Å (O–Mg, the film's atom first); contacts within 1.17 times their covalent radii and 0.7 Å of both atoms' shortest: O–Mg 2.9 per nm² at 2.07–2.08 Å, Ba–Mg 2.9 per nm² at 2.87–2.89 Å, Ba–O 5.7 per nm² at 2.88–3.27 Å, Cu–Mg 1.4 per nm² at 3.11 Å", "structure": {"cell_A": [[2.959, 5.918, 0.0], [-8.877, 5.918, 0.0], [0.0, 0.0, 50.4]], "symbols": "Mg O Mg O Mg O Mg O Mg O Mg O Mg O Mg O Mg O Mg O Mg O Mg O Mg O Mg O Mg O Mg O Mg O Mg O Mg O Mg O Mg O Mg O Mg O Mg O Mg O Mg O Mg O Mg O Mg O Mg O Mg O Mg O Mg O Mg O Mg O Mg O Mg O Mg O Mg O Mg O Mg O Mg O Mg O Mg O Mg O Mg O Mg O Mg O Mg O Mg O Mg O Mg O Mg O Mg O Mg O Mg O Mg O Mg O Mg O Mg O Mg O Mg O Mg O Mg O Mg O Mg O Mg O Mg O Mg O Mg O Mg O Mg O Cu Ba Ba O O O O Cu Cu Cu Cu Cu Cu O O O O Ba Ba Cu Cu Ba Ba O O O O Cu Cu Cu Cu Cu Cu O O O O Ba Ba Cu Cu Ba Ba O O O O Cu Cu Cu Cu Cu Cu O O O O Ba Ba Cu Cu Ba Ba O O O O Cu Cu Cu Cu Cu Cu O O O O Ba Ba Cu", "substrate_atoms": 144, "positions_from_the_learned_potential_A": [[-5.92, 5.92, 6.53], [-4.44, 7.4, 6.51], [-4.44, 7.4, 8.62], [-5.92, 5.92, 8.64], [-2.96, 8.88, 10.71], [-4.44, 7.4, 10.73], [-4.44, 7.4, 12.81], [-5.92, 8.88, 12.81], [-5.92, 5.92, 14.9], [-4.44, 7.4, 14.9], [-4.44, 7.4, 17.0], [-2.96, 5.92, 17.0], [-5.92, 5.92, 19.09], [-4.44, 7.4, 19.07], [-4.47, 7.39, 21.2], [-5.92, 5.92, 21.14], [-5.92, 5.94, 23.71], [-4.39, 7.39, 23.31], [-5.92, 8.88, 6.53], [-4.44, 10.36, 6.51], [-4.44, 10.36, 8.62], [-5.92, 8.88, 8.64], [-5.92, 5.92, 10.71], [-4.44, 10.36, 10.73], [-4.44, 10.36, 12.81], [-5.92, 11.84, 12.81], [-5.92, 8.88, 14.9], [-4.44, 10.36, 14.9], [-4.44, 10.36, 17.0], [-2.96, 8.88, 17.0], [-5.92, 8.88, 19.1], [-4.44, 10.35, 19.08], [-4.4, 10.37, 21.19], [-5.92, 8.89, 21.19], [-5.91, 8.87, 23.32], [-4.45, 10.37, 23.31], [-2.96, 2.96, 6.53], [-1.48, 4.44, 6.51], [-1.48, 4.44, 8.62], [-2.96, 2.96, 8.64], [-0.0, 5.92, 10.71], [-1.48, 4.44, 10.73], [-1.48, 4.44, 12.81], [-2.96, 5.92, 12.81], [-2.96, 2.96, 14.9], [-1.48, 4.44, 14.9], [-1.48, 4.44, 17.0], [-0.0, 2.96, 17.0], [-2.96, 2.96, 19.1], [-1.48, 4.43, 19.08], [-1.45, 4.44, 21.2], [-2.96, 2.96, 21.2], [-2.96, 2.94, 23.32], [-1.51, 4.44, 23.31], [-2.96, 5.92, 6.53], [-1.48, 7.4, 6.51], [-1.48, 7.4, 8.62], [-2.96, 5.92, 8.64], [-2.96, 2.96, 10.71], [-1.48, 7.4, 10.73], [-1.48, 7.4, 12.81], [-2.96, 8.88, 12.81], [-2.96, 5.92, 14.9], [-1.48, 7.4, 14.9], [-1.48, 7.4, 17.0], [-0.0, 5.92, 17.0], [-2.96, 5.92, 19.09], [-1.48, 7.4, 19.08], [-1.45, 7.39, 21.21], [-2.96, 5.92, 21.12], [-2.97, 5.89, 23.07], [-1.53, 7.39, 23.33], [-2.96, 8.88, 6.53], [-4.44, 4.44, 6.51], [-4.44, 4.44, 8.62], [-2.96, 8.88, 8.64], [-2.96, 5.92, 10.71], [-4.44, 4.44, 10.73], [-4.44, 4.44, 12.81], [-5.92, 5.92, 12.81], [-2.96, 8.88, 14.9], [-4.44, 4.44, 14.9], [-4.44, 4.44, 17.0], [-2.96, 2.96, 17.0], [-2.96, 8.87, 19.1], [-4.44, 4.43, 19.07], [-4.47, 4.44, 21.2], [-2.96, 8.87, 21.18], [-2.96, 8.91, 23.27], [-4.41, 4.44, 23.32], [2.96, 5.92, 6.53], [-7.4, 7.4, 6.51], [-7.4, 7.4, 8.62], [2.96, 5.92, 8.64], [-5.92, 8.88, 10.71], [-7.4, 7.4, 10.73], [-7.4, 7.4, 12.81], [0.0, 2.96, 12.81], [0.0, 0.0, 14.9], [-7.4, 7.4, 14.9], [-7.4, 7.4, 17.0], [-5.92, 5.92, 17.0], [-0.0, 0.0, 19.09], [-7.4, 7.4, 19.08], [-7.36, 7.4, 21.2], [-8.87, 5.92, 21.13], [-5.89, 11.81, 23.08], [-7.43, 7.4, 23.31], [-0.0, 2.96, 6.53], [1.48, 4.44, 6.51], [1.48, 4.44, 8.62], [-0.0, 2.96, 8.64], [2.96, 5.92, 10.71], [1.48, 4.44, 10.73], [1.48, 4.44, 12.81], [0.0, 5.92, 12.81], [0.0, 2.96, 14.9], [1.48, 4.44, 14.9], [1.48, 4.44, 17.0], [-5.92, 8.88, 17.0], [-0.0, 2.95, 19.1], [1.48, 4.43, 19.08], [1.45, 4.45, 21.21], [0.0, 2.96, 21.19], [0.01, 2.99, 23.28], [1.51, 4.45, 23.33], [-0.0, 5.92, 6.53], [-1.48, 1.48, 6.51], [-1.48, 1.48, 8.62], [-0.0, 5.92, 8.64], [-0.0, 2.96, 10.71], [-1.48, 1.48, 10.73], [-1.48, 1.48, 12.81], [-2.96, 2.96, 12.81], [0.0, 5.92, 14.9], [-1.48, 1.48, 14.9], [-1.48, 1.48, 17.0], [2.96, 5.92, 17.0], [0.0, 5.92, 19.1], [-1.48, 1.48, 19.08], [-1.51, 1.47, 21.22], [0.0, 5.92, 21.15], [-0.04, 5.92, 23.74], [-1.43, 1.47, 23.36], [-6.09, 7.5, 43.28], [-2.62, 9.18, 43.89], [-0.42, 3.22, 43.78], [-6.67, 9.2, 43.64], [-3.17, 3.39, 43.65], [-0.19, 1.18, 42.25], [-3.1, 7.21, 42.33], [1.34, 5.97, 42.0], [-7.61, 5.99, 42.1], [-6.23, 9.45, 41.89], [-4.54, 6.08, 42.16], [-1.72, 6.06, 42.03], [-3.1, 3.33, 41.87], [-6.02, 5.03, 41.87], [-0.22, 5.02, 41.76], [-5.94, 9.04, 40.09], [-3.04, 3.1, 40.06], [-0.15, 2.96, 40.14], [-3.14, 8.89, 40.19], [-6.03, 10.77, 39.55], [-3.09, 4.84, 39.53], [-6.07, 6.69, 39.01], [-0.15, 6.69, 39.01], [-0.16, 0.67, 38.98], [-3.11, 6.59, 38.98], [-0.15, 4.31, 37.7], [-6.07, 4.31, 37.7], [-1.64, 3.34, 37.18], [1.33, 3.33, 37.18], [-0.15, 0.38, 37.18], [-4.59, 9.25, 37.18], [-4.59, 3.33, 37.18], [-3.11, 6.29, 37.18], [-6.07, 8.27, 36.66], [-3.11, 2.36, 36.66], [2.8, 6.0, 35.38], [-3.11, 6.0, 35.38], [-0.15, 5.9, 35.36], [-6.07, 5.9, 35.36], [-0.15, 1.82, 34.78], [-3.11, 7.74, 34.78], [-6.07, 9.58, 34.2], [-3.11, 3.66, 34.2], [-0.16, 3.56, 34.18], [-3.11, 9.48, 34.18], [-0.15, 7.2, 32.9], [-6.07, 7.2, 32.9], [-1.64, 6.22, 32.38], [1.33, 6.22, 32.38], [-0.15, 3.26, 32.38], [-7.55, 6.22, 32.38], [-4.59, 6.22, 32.38], [-3.11, 9.18, 32.38], [-6.07, 11.16, 31.86], [-3.11, 5.24, 31.86], [-0.1, 3.07, 30.57], [-3.1, 8.95, 30.58], [-3.12, 2.93, 30.48], [-6.09, 8.84, 30.49], [-0.16, 4.8, 29.98], [-6.09, 4.75, 29.98], [-0.14, 0.73, 29.48], [-3.14, 6.64, 29.48], [-0.22, 6.51, 29.34], [-6.17, 6.46, 29.35], [-3.09, 4.51, 27.93], [-6.1, 10.4, 27.94], [-4.65, 3.59, 27.55], [-1.57, 3.54, 27.57], [-0.15, 6.16, 27.55], [1.3, 3.48, 27.47], [-4.57, 9.47, 27.48], [-6.04, 5.97, 27.56], [-0.16, 2.41, 27.28], [-3.1, 8.39, 27.25], [-0.06, 6.05, 25.75], [-5.81, 6.2, 25.73], [-2.88, 6.3, 25.95], [-0.43, 0.35, 25.94], [-6.06, 7.98, 26.23]], "relaxed_positions_A": [[-5.92, 5.92, 6.53], [-4.44, 7.4, 6.51], [-4.44, 7.4, 8.62], [-5.92, 5.92, 8.64], [-2.96, 8.88, 10.71], [-4.44, 7.4, 10.73], [-4.44, 7.4, 12.81], [-5.92, 8.88, 12.81], [-5.92, 5.92, 14.9], [-4.44, 7.4, 14.9], [-4.44, 7.4, 17.0], [-2.96, 5.92, 17.0], [-5.92, 5.92, 19.09], [-4.44, 7.4, 19.09], [-4.47, 7.39, 21.2], [-5.92, 5.92, 21.18], [-5.92, 5.93, 23.72], [-4.39, 7.39, 23.36], [-5.92, 8.88, 6.53], [-4.44, 10.36, 6.51], [-4.44, 10.36, 8.62], [-5.92, 8.88, 8.64], [-5.92, 5.92, 10.71], [-4.44, 10.36, 10.73], [-4.44, 10.36, 12.81], [-5.92, 11.84, 12.81], [-5.92, 8.88, 14.9], [-4.44, 10.36, 14.9], [-4.44, 10.36, 17.0], [-2.96, 8.88, 17.0], [-5.92, 8.88, 19.1], [-4.44, 10.35, 19.1], [-4.4, 10.36, 21.2], [-5.92, 8.89, 21.22], [-5.91, 8.87, 23.32], [-4.45, 10.37, 23.34], [-2.96, 2.96, 6.53], [-1.48, 4.44, 6.51], [-1.48, 4.44, 8.62], [-2.96, 2.96, 8.64], [-0.0, 5.92, 10.71], [-1.48, 4.44, 10.73], [-1.48, 4.44, 12.81], [-2.96, 5.92, 12.81], [-2.96, 2.96, 14.9], [-1.48, 4.44, 14.9], [-1.48, 4.44, 17.0], [0.0, 2.96, 17.0], [-2.96, 2.96, 19.1], [-1.48, 4.43, 19.1], [-1.45, 4.44, 21.2], [-2.96, 2.96, 21.23], [-2.97, 2.94, 23.32], [-1.52, 4.44, 23.35], [-2.96, 5.92, 6.53], [-1.48, 7.4, 6.51], [-1.48, 7.4, 8.62], [-2.96, 5.92, 8.64], [-2.96, 2.96, 10.71], [-1.48, 7.4, 10.73], [-1.48, 7.4, 12.81], [-2.96, 8.88, 12.81], [-2.96, 5.92, 14.9], [-1.48, 7.4, 14.9], [-1.48, 7.4, 17.0], [0.0, 5.92, 17.0], [-2.96, 5.92, 19.08], [-1.48, 7.4, 19.1], [-1.45, 7.39, 21.21], [-2.96, 5.91, 21.13], [-2.98, 5.89, 23.06], [-1.54, 7.39, 23.37], [-2.96, 8.88, 6.53], [-4.44, 4.44, 6.51], [-4.44, 4.44, 8.62], [-2.96, 8.88, 8.64], [-2.96, 5.92, 10.71], [-4.44, 4.44, 10.73], [-4.44, 4.44, 12.81], [-5.92, 5.92, 12.81], [-2.96, 8.88, 14.9], [-4.44, 4.44, 14.9], [-4.44, 4.44, 17.0], [-2.96, 2.96, 17.0], [-2.96, 8.87, 19.09], [-4.44, 4.43, 19.09], [-4.47, 4.44, 21.2], [-2.96, 8.87, 21.2], [-2.96, 8.91, 23.28], [-4.42, 4.44, 23.35], [2.96, 5.92, 6.53], [-7.4, 7.4, 6.51], [-7.4, 7.4, 8.62], [2.96, 5.92, 8.64], [-5.92, 8.88, 10.71], [-7.4, 7.4, 10.73], [-7.4, 7.4, 12.81], [0.0, 2.96, 12.81], [0.0, 0.0, 14.9], [-7.4, 7.4, 14.9], [-7.4, 7.4, 17.0], [-5.92, 5.92, 17.0], [-0.0, 0.0, 19.09], [-7.4, 7.4, 19.1], [-7.36, 7.4, 21.21], [-8.88, 5.92, 21.15], [-5.88, 11.81, 23.08], [-7.44, 7.4, 23.36], [-0.0, 2.96, 6.53], [1.48, 4.44, 6.51], [1.48, 4.44, 8.62], [-0.0, 2.96, 8.64], [2.96, 5.92, 10.71], [1.48, 4.44, 10.73], [1.48, 4.44, 12.81], [0.0, 5.92, 12.81], [0.0, 2.96, 14.9], [1.48, 4.44, 14.9], [1.48, 4.44, 17.0], [-5.92, 8.88, 17.0], [-0.0, 2.95, 19.1], [1.48, 4.44, 19.1], [1.45, 4.45, 21.21], [-0.0, 2.95, 21.22], [0.01, 3.0, 23.3], [1.51, 4.46, 23.37], [-0.0, 5.92, 6.53], [-1.48, 1.48, 6.51], [-1.48, 1.48, 8.62], [-0.0, 5.92, 8.64], [-0.0, 2.96, 10.71], [-1.48, 1.48, 10.73], [-1.48, 1.48, 12.81], [-2.96, 2.96, 12.81], [0.0, 5.92, 14.9], [-1.48, 1.48, 14.9], [-1.48, 1.48, 17.0], [2.96, 5.92, 17.0], [0.0, 5.92, 19.1], [-1.48, 1.48, 19.1], [-1.51, 1.47, 21.22], [-0.0, 5.92, 21.19], [-0.05, 5.91, 23.71], [-1.44, 1.47, 23.41], [-6.08, 7.5, 43.29], [-2.61, 9.18, 43.9], [-0.41, 3.22, 43.79], [-6.66, 9.19, 43.65], [-3.17, 3.39, 43.66], [-0.19, 1.18, 42.25], [-3.1, 7.21, 42.34], [1.35, 5.97, 42.01], [-7.6, 5.98, 42.11], [-6.22, 9.45, 41.89], [-4.53, 6.08, 42.17], [-1.71, 6.06, 42.04], [-3.09, 3.33, 41.88], [-6.02, 5.03, 41.88], [-0.21, 5.02, 41.77], [-5.93, 9.04, 40.1], [-3.04, 3.1, 40.07], [-0.14, 2.96, 40.15], [-3.13, 8.89, 40.2], [-6.02, 10.77, 39.56], [-3.08, 4.84, 39.54], [-6.06, 6.69, 39.02], [-0.15, 6.69, 39.02], [-0.15, 0.67, 38.99], [-3.11, 6.59, 38.99], [-0.15, 4.31, 37.71], [-6.06, 4.31, 37.71], [-1.63, 3.33, 37.19], [1.33, 3.33, 37.19], [-0.15, 0.37, 37.19], [-4.59, 9.25, 37.19], [-4.58, 3.33, 37.19], [-3.1, 6.29, 37.19], [-6.06, 8.27, 36.67], [-3.1, 2.35, 36.67], [2.81, 6.0, 35.39], [-3.1, 6.0, 35.39], [-0.15, 5.89, 35.37], [-6.06, 5.89, 35.37], [-0.15, 1.82, 34.79], [-3.1, 7.73, 34.79], [-6.06, 9.57, 34.21], [-3.1, 3.65, 34.21], [-0.15, 3.56, 34.19], [-3.11, 9.47, 34.19], [-0.15, 7.2, 32.91], [-6.06, 7.2, 32.91], [-1.63, 6.22, 32.39], [1.33, 6.22, 32.39], [-0.15, 3.26, 32.39], [-7.55, 6.22, 32.39], [-4.58, 6.22, 32.39], [-3.1, 9.18, 32.39], [-6.06, 11.16, 31.87], [-3.1, 5.24, 31.87], [-0.09, 3.06, 30.59], [-3.11, 8.94, 30.6], [-3.11, 2.93, 30.48], [-6.07, 8.83, 30.5], [-0.15, 4.79, 30.0], [-6.09, 4.75, 30.01], [-0.13, 0.73, 29.47], [-3.13, 6.63, 29.47], [-0.2, 6.5, 29.37], [-6.15, 6.45, 29.39], [-3.09, 4.48, 27.97], [-6.08, 10.39, 27.95], [-4.64, 3.58, 27.59], [-1.56, 3.54, 27.61], [-0.15, 6.16, 27.58], [1.31, 3.49, 27.52], [-4.56, 9.45, 27.51], [-6.02, 5.96, 27.6], [-0.14, 2.42, 27.32], [-3.1, 8.38, 27.31], [-0.08, 6.04, 25.78], [-5.8, 6.19, 25.78], [-2.86, 6.31, 25.9], [-0.47, 0.38, 25.89], [-6.07, 7.96, 26.29]], "largest_force_eV_per_A": 0.042}, "notes_on_the_results": {"warnings": ["In the slab of BaCu₂O₂, the elements' potentials have shifted from the bulk's by amounts that differ by 0.34 eV, and their mean places its edges.", "BaCu₂O₂'s bare levels, and so the dipole, are those of its partly filled plane, and may be far from a real surface's. So may the line-up, where the crystals hardly bond.", "Alone, the slab of BaCu₂O₂ has rearranged, moving an atom of Cu by 1.2 Å, much as in the joined cell. Its bare levels are that slab's, and the work is measured against it."]}, "run_times": ["structure search with the learned potential PET-MAD and D3 (224 atoms): 267 s on 16 vCPUs (AMD EPYC).", "r²SCAN+rVV10 potentials and edges of a bulk crystal in our DFT code, 2 runs (2 to 10 atoms): 6 s each on 16 vCPUs (AMD EPYC, Intel Xeon).", "HSE06 band edges of a bulk crystal in our DFT code, 2 runs (2 to 10 atoms): 4 to 7 s each on 16 vCPUs (AMD EPYC).", "r²SCAN+rVV10 relaxation of a slab in our DFT code, 3 runs (80 to 224 atoms): 132 to 2,076 s each on 16 vCPUs (Intel Xeon).", "r²SCAN+rVV10 single point of a slab in our DFT code, 3 runs (80 to 224 atoms): 31 to 413 s each on 16 vCPUs (AMD EPYC, Intel Xeon)."]}